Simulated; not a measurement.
{"property": "local vibrational modes of a defect", "host": "hafnon, HfSiO₄", "formula": "HfSiO4", "defect": "Al on a site of Si", "symbol": "Al_Si", "charge": "-1", "space_group_of_the_host": "I4_1/amd", "series": ["Local modes of an atom on a site of Si in hafnon, HfSiO₄", "Local modes of Al_Si in hafnon, HfSiO₄, by charge", "Local modes of Al_Si(-1) across hosts"], "method": "Every value is calculated by DFT, and not measured, in the plane-wave PAW program VASP 6.6.1, and is in the meta-GGA r²SCAN unless it's under another method's name. The cell has 96 sites, on the lattice of r²SCAN in our DFT code, with one mean-value k-point, a cutoff of 500 eV and the PAW files Al, Hf_sv_GW, O_GW_new and Si. Its charge has a uniform background, and its forces no correction for that. Each run began with a rough one in PBEsol, from neutral atoms, whose mismatch in charge can set off a BRMIX warning there. The form and spin that it starts from were the lowest at this charge in HSE06, in a search of many sites, shapes and spins in our DFT code, on an earlier build, in which this charge is stable for some Fermi levels. That leaves out states whose carrier spreads into the host's bands. Such a search misses a lower form in about 4% of cases. r²SCAN relaxed that start, and moved the light atom (Al#1) by ±0.02 Å along three axes. The other force constants began as the perfect supercell's in r²SCAN, with guessed springs for new bonds. Those that a local mode needs were then calculated, by further moves along it, until at least 95% of it lay along calculated moves. That analysis is by our own code. To compare methods, the screened hybrid HSE06 and the GGAs PBEsol and RPBE were each set to relax the defect in that cell, and to move it there along the highest of those modes, up to three (only the highest of a degenerate set), allowing for a small change in their shape. All keep that one lattice. Each method's own would change its values. There is no dispersion term, spin–orbit coupling, temperature or zero-point expansion of the lattice.", "lab_check": "For modes of heavier atoms, r²SCAN passed a check against 45 measured lines in semiconductors, with none in an oxide. It found no mode for one. Its harmonic values of the rest were 2.0% off on average and 9% at worst, and its changes between defects in one host were 8% off, with the right sign in 269 of the 270 that were over 3%. HSE06 was about 2% off, and PBEsol and RPBE 3 to 4% too low. Over both H and heavier atoms, 45 isotope shifts were 4.6% off. Most of the measured lines were read in abstracts, reviews and tables, and no mode in a gap of the host's bands was among them.", "known_error": "In 95 defects in oxides, nitrides and other crystals with wide gaps, a cell of about twice this size changed local modes by 0.5% on average and 2.6% at most, but for one that relaxed otherwise. A 2×2×2 k-mesh changed those of about 120 defects by 0.2% on average and 3% at most. Harder PAW files at 950 eV changed 115 defects' modes by 0.5% on average and 7% at most. Moving every atom changed three defects' by at most 0.2%. A mode near a band's edge can count as local in one cell and not in another, and one can be missed if it's weakly localised, above all in a gap, or if it lies mostly on a displaced neighbour. Under 1,000 cm⁻¹ HSE06's values, which come from its forces, are now and then rough. ", "definitions": "A local mode here lies outside the perfect crystal's phonon bands (over 1% above their top, or in a gap and 2.5% clear of them), and has at least 30% of its kinetic energy on the light atoms and their neighbours. The defect's other atoms may have modes of their own, which are given apart, and only where they were calculated and lie over 2% above the bands. The point group is that of the atoms within about 3 Å of the defect, to 0.05 Å. Modes that it makes degenerate are given as one, at their mean, since the cell's shape and its k-points can split them, and can lower the point group too. Wavenumbers are harmonic unless they're called anharmonic, and are for each element's commonest isotope. Whether a mode shows in infrared absorption or Raman scattering isn't calculated. A light atom's force constants and own wavenumbers are with every other atom held, along its three principal axes, and aren't lines of a spectrum. Its quartiles are those of the wavenumbers among which its kinetic energy along that axis is shared once all atoms move. Inside the host's bands these are rough, since they rest mostly on the perfect crystal's force constants, and are no sharp lines. A small v is a vacancy.", "structure_in_r²SCAN": {"shape": "One Al lies on a 4-fold site of Si, with 4 O at 1.73 Å.", "point_group": "D2d", "atoms_Å": {"Al#1": "0.000 0.000 0.000", "O#2": "1.258 -0.001 -1.181", "O#3": "0.000 -1.257 1.182", "O#4": "0.000 1.258 1.181", "O#5": "-1.258 0.000 -1.182"}, "largest_force_left_eV/Å": 0.004}, "electrons_in_r²SCAN": {"net_spin_μB": 0, "least_gap_within_one_spin_at_the_k_point_eV": 5.88, "energies_of_other_net_spins_above_it_unrelaxed_eV": {"2 μB": 5.92}}, "top_of_the_host's_phonon_bands_in_r²SCAN": "1117 cm⁻¹, from the force constants of a perfect cell of 180 sites. Those lack the long-range field of the longest longitudinal optical waves, which may lie higher, or in a gap. Without that field a gap among the optical bands can also close, and a mode in it then isn't listed.", "local_modes": [{"r²SCAN_wavenumber_cm⁻¹": 832, "degeneracy": 2, "split_in_this_cell_into_cm⁻¹": [832, 832], "lies": "in the gap between the host's phonon bands, from 681 to 877 cm⁻¹", "shares_of_its_kinetic_energy": {"Al#1": 0.19, "O#2": 0.16, "O#5": 0.16, "O#3": 0.16, "O#4": 0.16}, "by_method_cm⁻¹": {"r²SCAN": 832, "HSE06": 823, "PBEsol": 818, "RPBE": 834}, "methods'_range_as_%_of_their_mean": 2.0}], "light_atoms_in_r²SCAN": [{"atom": "Al#1", "neighbours_Å": {"O#2": 1.725, "O#3": 1.725, "O#5": 1.726, "O#4": 1.726}, "principal_axes": [{"axis": "0.00 0.00 1.00", "force_constant_eV/Å²": 45.2, "own_wavenumber_cm⁻¹": 675, "quartiles_cm⁻¹": [400, 620, 910]}, {"axis": "0.96 -0.27 0.00", "force_constant_eV/Å²": 26.2, "own_wavenumber_cm⁻¹": 514, "quartiles_cm⁻¹": [350, 390, 480]}, {"axis": "0.27 0.96 0.00", "force_constant_eV/Å²": 26.2, "own_wavenumber_cm⁻¹": 514, "quartiles_cm⁻¹": [350, 390, 480]}]}], "bonds_by_method_Å": {"mean from Al#1 to O#2, O#3, O#5 and O#4": {"r²SCAN": 1.725, "HSE06": 1.727, "PBEsol": 1.731, "RPBE": 1.726}}, "host_crystal": {"primitive_cell_Å": ["3.2906 3.2906 2.9854", "-3.2906 -3.2906 2.9854", "3.2906 -3.2906 -2.9854"], "supercell_matrices": {"96 sites": [[-2, 0, 0], [0, 0, -2], [-2, -2, -2]]}}, "run_times": ["r²SCAN relaxation, force constants and local modes, in VASP, in the small cell (96 atoms): 4,048 s on 16 vCPUs (AMD EPYC).", "HSE06 relaxation and displacements, in VASP, in the small cell (96 atoms): 1,328 s on 32 vCPUs (Intel Xeon).", "PBEsol relaxation and displacements, in VASP, in the small cell (96 atoms): 372 s on 16 vCPUs (AMD EPYC).", "RPBE relaxation and displacements, in VASP, in the small cell (96 atoms): 592 s on 16 vCPUs (AMD EPYC).", "r²SCAN single point at another spin, in VASP, in the small cell, begun again by direct minimisation as density mixing had failed (96 atoms): 2,765 s on 16 vCPUs (Intel Xeon)."]}